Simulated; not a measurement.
{"material": "I-43m Li₃NbO₄(100) on Pmmm KAuO₂(010)", "family": "junctions of semiconductors and insulators", "design": {"substrate": "KAuO2", "film": "Li3NbO4", "fit": 1}, "method": "One abrupt interface between two stoichiometric slabs in vacuum, at 0 K, with the film strained to the substrate. Indices are on the axes of each space group's standard setting. Each crystal was relaxed beforehand in r²SCAN+rVV10 in VASP. The learned potential PET-MAD ranked its faces and endings, and with D3 chose the arrangement, and but for magnetic metals and some other magnets set the film's thinning and inner displacements and each slab's far face, which DFT holds as they are. r²SCAN+rVV10 in our DFT code (PAW, 480 eV, dipole correction) relaxed up to 6 Å on each side of the interface, and the same atoms of each slab alone, for up to three pairs of endings. The values are those of the pair with the highest work of separation less the cost of its two cuts, which is the potential's less what the bare slabs gain in DFT. Band edges are those of the unstrained bulk crystals in HSE06, plus any spin–orbit shift from r²SCAN in VASP, lined up by the atoms' potentials in each slab's middle, and followed to the interface along any field there.", "check_against_measurements": {"summary": "The valence offsets were compared with published measurements on 103 pairs, whatever face was measured, and the conduction offsets on 40, many of them derived from measured gaps. They were 0.91 and 0.93 eV off (root mean square). Half of the valence offsets were within 0.38 eV, but 19 missed by over 1 eV, and the worst by 3.9 eV. Sorted afterwards, those with a face that is said to be made neutral by a partly filled plane, or with a warning of a field, did no better than predicting no change, and those with a gap of over 6 eV were about 1.2 eV off. The work and the dipole are unchecked. About a fifth of the library was added after this comparison: most of its magnets, ordered alloys and semimetals, every crystal of over 24 atoms, and those with Pr, Nd or a noble gas.", "properties": {"valence offset": {"bar": "missed, with a mean error in a change of 0.92 eV, against a bar of 0.35 and 1.76 for predicting no change", "least_change_taken_as_resolved": "0.95 eV"}, "conduction offset": {"bar": "missed, with a mean error in a change of 0.70 eV, against a bar of 0.35 and 1.42 for predicting no change", "least_change_taken_as_resolved": "0.95 eV"}}}, "warnings": ["Only those faces of Li₃NbO₄ that have small cells were tried, so it may have one of lower energy.", "Nothing tests how far the two crystals would react in time, or whether this interface could be grown. Other faces, endings or oxygen contents can give very different values."], "caution": "Some of these results are doubtful; see the notes after them.", "substrate": {"formula": "KAuO2", "space_group": "Pmmm", "lattice_lengths_A": [3.025, 3.519, 5.806], "face": "(010)", "cells_in_the_ending": 2, "outer_planes_before_relaxing": "K, Au₂O₄ at 1.8 Å", "on_the_relaxed_bare_face": "each element's outermost atom lies at a depth of 0.0 Å for K, 1.5 Å for Au and 1.5 Å for O", "hse06_gap_eV": 2.9, "r2scan_rvv10_gap_without_spin_orbit_coupling_eV": 1.52, "spin_orbit_coupling_included": true, "bare_ionisation_energy_eV": 3.88, "bare_electron_affinity_eV": 0.98}, "film": {"formula": "Li3NbO4", "space_group": "I-43m", "lattice_lengths_A": [8.359, 8.359, 8.359], "face": "(100)", "cells_in_the_ending": 1, "outer_planes_before_relaxing": "Li₆Nb₂O₈, Li₆Nb₂O₈ at 2.3 Å", "on_the_relaxed_bare_face": "each element's outermost atom lies at a depth of 0.0 Å for O, 0.1 Å for Li and 0.4 Å for Nb", "note": "The lattice lengths are the unstrained crystal's, and the bare levels the strained film's.", "hse06_gap_eV": 5.48, "r2scan_rvv10_gap_without_spin_orbit_coupling_eV": 4.44, "spin_orbit_coupling_included": true, "bare_ionisation_energy_eV": 7.31, "bare_electron_affinity_eV": 1.83}, "fit": "1 cell of Li₃NbO₄(100) on 4 of KAuO₂(010), with [001] along [201], in 70.3 Å² and 272 atoms; the film is strained by +2.4% and −1.8% in the plane and −0.1% along its normal", "values": {"valence_offset_eV": -2.87, "conduction_offset_eV": -0.28, "work_of_separation_J_per_m2": 0.3, "shortest_distance_across_A": 2.76, "interface_dipole_eV": 0.56, "alignment": "staggered (type II), with the lower conduction edge in Li₃NbO₄ and the higher valence edge in KAuO₂"}, "standard_errors": {}, "definitions": {"valence_offset_eV": "The film's valence edge less the substrate's.", "conduction_offset_eV": "The film's conduction edge less the substrate's.", "work_of_separation_J_per_m2": "The energy to part the interface into two relaxed slabs, with the film still strained.", "shortest_distance_across_A": "The shortest distance between an atom of the substrate and one of the film.", "interface_dipole_eV": "How far joining raises the film's levels against the substrate's, from where a common vacuum level puts them."}, "search": ["the learned potential PET-MAD, with D3's dispersion, relaxed 32 placings, and has a work of separation of 0.45 J/m² for this one", "KAuO₂(010) is made neutral by a partly filled outer plane, and ends, before relaxing and in 2 cells of its face, in K, Au₂O₄ at 1.8 Å", "Li₃NbO₄ ends, before relaxing and in one cell of its face, in Li₆Nb₂O₈, Li₆Nb₂O₈ at 2.3 Å"], "other_endings": [], "bonding": "shortest distance across 2.76 Å (O–K, the film's atom first); contacts within 1.17 times their covalent radii and 0.7 Å of both atoms' shortest: O–K 5.7 per nm² at 2.76–2.86 Å, Li–K 5.7 per nm² at 2.92 Å", "structure": {"cell_A": [[-6.05, 5.806, 0.0], [-6.05, -5.806, 0.0], [0.0, 0.0, 60.48]], "symbols": "K Au O O Au O O K K Au O O Au O O K K Au O O Au O O K K Au O O Au O O K K Au O O Au O O K K Au O O Au O O K K Au O O Au O O K K Au O O Au O O K K Au O O Au O O K K Au O O Au O O K K Au O O Au O O K K Au O O Au O O K K Au O O Au O O K K Au O O Au O O K Li Li O O Li Li Li Li O O O O O O Nb Nb Nb Nb O O O O O O Li Li Li Li O O Li Li Li Li O O Li Li Li Li O O O O O O Nb Nb Nb Nb O O O O O O Li Li Li Li O O Li Li Li Li O O Li Li Li Li O O O O O O Nb Nb Nb Nb O O O O O O Li Li Li Li O O Li Li Li Li O O Li Li Li Li O O O O O O Nb Nb Nb Nb O O O O O O Li Li Li Li O O Li Li Li Li O O Li Li Li Li O O O O O O Nb Nb Nb Nb O O O O O O Li Li Li Li O O Li Li", "substrate_atoms": 112, "positions_from_the_learned_potential_A": [[-12.09, -0.0, 7.6], [-6.05, -2.9, 9.17], [-7.55, -4.23, 9.13], [-7.56, -1.58, 9.13], [-9.07, -2.9, 9.11], [-4.54, 1.58, 9.12], [-4.54, 4.23, 9.13], [-12.1, 0.0, 10.96], [-3.02, 0.0, 10.77], [-6.05, -2.9, 12.66], [-7.56, -4.23, 12.66], [-7.56, -1.57, 12.66], [-9.07, -2.9, 12.66], [-4.54, 1.58, 12.66], [-4.54, 4.23, 12.66], [0.0, 0.0, 14.41], [-3.02, 0.0, 14.41], [-6.05, -2.9, 16.17], [-7.56, -4.24, 16.17], [-7.56, -1.57, 16.17], [-3.02, 2.9, 16.17], [-4.54, 1.57, 16.17], [-4.54, 4.24, 16.17], [0.0, 0.0, 17.93], [-3.02, 0.0, 17.93], [-6.05, -2.9, 19.69], [-7.56, -4.24, 19.69], [-7.56, -1.57, 19.69], [-3.02, 2.9, 19.69], [-4.54, 1.57, 19.69], [-4.54, 4.24, 19.69], [0.0, 0.0, 21.45], [-3.02, 0.0, 21.45], [-6.05, -2.9, 23.21], [-7.56, -4.24, 23.21], [-7.56, -1.57, 23.21], [-3.02, 2.9, 23.21], [-4.54, 1.57, 23.21], [-4.54, 4.24, 23.21], [0.0, 0.0, 24.97], [-3.02, 0.0, 24.97], [-6.05, -2.9, 26.71], [-7.57, -4.23, 26.71], [-7.57, -1.57, 26.71], [-3.03, 2.9, 26.71], [-4.54, 1.58, 26.71], [-4.54, 4.23, 26.7], [-0.01, -0.0, 28.64], [-3.03, 0.0, 28.41], [-6.06, -2.9, 30.26], [-7.57, -4.22, 30.23], [-7.57, -1.59, 30.24], [-3.03, 2.9, 30.21], [-4.54, 1.59, 30.25], [-4.54, 4.22, 30.22], [-3.02, -0.0, 31.69], [-6.04, -0.0, 7.6], [-6.05, 2.9, 9.17], [-7.55, 1.58, 9.13], [-7.56, 4.22, 9.13], [-9.07, 2.9, 9.11], [-4.54, -4.23, 9.12], [-4.54, -1.58, 9.13], [-6.05, 0.0, 10.96], [-9.07, 0.0, 10.77], [-6.05, 2.9, 12.66], [-7.56, 1.58, 12.66], [-7.56, 4.23, 12.66], [-9.07, 2.9, 12.66], [-4.54, -4.23, 12.66], [-4.54, -1.57, 12.66], [-6.05, 0.0, 14.41], [-9.07, -0.0, 14.41], [-6.05, 2.9, 16.17], [-7.56, 1.57, 16.17], [-7.56, 4.24, 16.17], [-9.07, 2.9, 16.17], [-4.54, -4.24, 16.17], [-4.54, -1.57, 16.17], [-6.05, 0.0, 17.93], [-9.07, -0.0, 17.93], [-6.05, 2.9, 19.69], [-7.56, 1.57, 19.69], [-7.56, 4.24, 19.69], [-9.07, 2.9, 19.69], [-4.54, -4.24, 19.69], [-4.54, -1.57, 19.69], [-6.05, 0.0, 21.45], [-9.07, -0.0, 21.45], [-6.05, 2.9, 23.21], [-7.56, 1.57, 23.21], [-7.56, 4.24, 23.21], [-9.07, 2.9, 23.21], [-4.54, -4.24, 23.21], [-4.54, -1.57, 23.21], [-6.05, 0.0, 24.97], [-9.07, -0.0, 24.97], [-6.05, 2.9, 26.71], [-7.57, 1.58, 26.71], [-7.57, 4.23, 26.7], [-3.03, -2.9, 26.71], [-4.54, -4.23, 26.7], [-4.54, -1.57, 26.7], [-6.06, 0.0, 28.65], [-9.08, -0.0, 28.41], [-6.06, 2.9, 30.26], [-7.57, 1.59, 30.25], [-7.57, 4.22, 30.22], [-3.03, -2.9, 30.2], [-4.54, -4.22, 30.22], [-4.54, -1.59, 30.23], [-9.11, -0.0, 31.69], [-1.59, -0.0, 52.75], [-10.56, -0.01, 52.75], [-6.07, -1.28, 52.87], [-6.07, 1.27, 52.88], [-4.44, 2.96, 52.8], [-7.74, -2.97, 52.79], [-7.73, 2.97, 52.8], [-4.42, -2.97, 52.8], [-8.92, -1.39, 52.82], [-3.22, 1.38, 52.82], [-3.22, -1.39, 52.82], [-8.92, 1.39, 52.82], [-6.07, 4.36, 52.65], [-6.07, -4.37, 52.65], [-4.48, -0.01, 52.55], [-7.66, -0.0, 52.55], [-6.07, -4.14, 50.81], [-6.07, 4.14, 50.81], [-7.58, -0.0, 50.7], [-4.56, -0.0, 50.7], [-4.62, -2.96, 50.65], [-7.52, 2.96, 50.65], [-4.62, 2.95, 50.65], [-7.52, -2.96, 50.65], [-3.12, -1.6, 50.64], [-9.03, 1.59, 50.64], [-3.12, 1.6, 50.64], [-9.03, -1.6, 50.64], [-1.38, -0.0, 50.59], [-10.76, -0.0, 50.59], [-6.08, -1.4, 50.45], [-6.07, 1.39, 50.45], [-7.58, 0.0, 48.68], [-4.57, -0.0, 48.68], [-6.07, 4.48, 48.66], [-6.07, -4.48, 48.67], [-4.42, -2.82, 48.62], [-7.73, 2.81, 48.62], [-7.73, -2.81, 48.62], [-4.42, 2.81, 48.62], [-2.95, -1.4, 48.59], [-9.19, 1.4, 48.59], [-9.19, -1.41, 48.59], [-2.95, 1.41, 48.59], [-6.08, -1.43, 48.49], [-6.07, 1.43, 48.49], [-10.44, -0.0, 48.45], [-1.71, 0.0, 48.45], [-6.07, 1.65, 46.63], [-6.07, -1.65, 46.63], [-1.51, 0.0, 46.59], [-10.63, -0.0, 46.58], [-4.62, 2.84, 46.48], [-7.52, -2.84, 46.48], [-4.63, -2.85, 46.48], [-7.51, 2.84, 46.48], [-9.18, -1.58, 46.47], [-2.97, 1.58, 46.47], [-9.18, 1.59, 46.47], [-2.97, -1.59, 46.47], [-7.43, 0.01, 46.4], [-4.71, -0.01, 46.4], [-6.08, 4.43, 46.33], [-6.07, -4.42, 46.33], [-1.51, 0.0, 44.56], [-10.64, -0.0, 44.56], [-6.08, -1.33, 44.5], [-6.06, 1.33, 44.5], [-4.42, 3.0, 44.45], [-7.73, -3.0, 44.44], [-7.73, 3.01, 44.45], [-4.42, -3.01, 44.45], [-9.0, -1.4, 44.42], [-3.14, 1.4, 44.42], [-3.15, -1.41, 44.43], [-9.0, 1.41, 44.43], [-6.08, 4.38, 44.32], [-6.07, -4.38, 44.32], [-4.39, -0.0, 44.28], [-7.76, 0.0, 44.28], [-6.07, -4.15, 42.45], [-6.07, 4.15, 42.46], [-7.56, 0.0, 42.41], [-4.58, -0.0, 42.41], [-4.62, -2.97, 42.31], [-7.52, 2.97, 42.31], [-4.63, 2.96, 42.31], [-7.51, -2.96, 42.31], [-3.13, -1.58, 42.29], [-9.02, 1.58, 42.29], [-3.13, 1.59, 42.29], [-9.02, -1.59, 42.29], [-1.38, 0.01, 42.23], [-10.76, -0.01, 42.23], [-6.08, -1.38, 42.16], [-6.07, 1.38, 42.16], [-7.56, 0.0, 40.38], [-4.59, -0.0, 40.38], [-6.08, 4.47, 40.32], [-6.06, -4.47, 40.32], [-4.42, -2.81, 40.27], [-7.73, 2.81, 40.27], [-7.73, -2.8, 40.27], [-4.42, 2.8, 40.27], [-2.95, -1.4, 40.25], [-9.19, 1.4, 40.25], [-9.2, -1.41, 40.25], [-2.95, 1.41, 40.25], [-6.08, -1.43, 40.14], [-6.07, 1.43, 40.14], [-10.44, -0.0, 40.1], [-1.71, 0.0, 40.1], [-6.07, 1.65, 38.29], [-6.07, -1.65, 38.29], [-1.51, 0.0, 38.23], [-10.63, -0.0, 38.23], [-4.63, 2.84, 38.14], [-7.51, -2.84, 38.14], [-4.63, -2.84, 38.14], [-7.51, 2.84, 38.14], [-9.17, -1.59, 38.13], [-2.98, 1.58, 38.13], [-9.17, 1.58, 38.13], [-2.98, -1.58, 38.13], [-7.42, 0.0, 38.05], [-4.72, -0.0, 38.05], [-6.08, 4.42, 38.04], [-6.07, -4.42, 38.05], [-1.53, -0.0, 36.25], [-10.61, -0.01, 36.26], [-6.07, -1.33, 36.13], [-6.07, 1.33, 36.13], [-4.44, 3.0, 36.13], [-7.7, -3.0, 36.14], [-7.71, 3.0, 36.14], [-4.44, -3.01, 36.14], [-9.0, -1.41, 36.08], [-3.14, 1.41, 36.08], [-3.15, -1.41, 36.08], [-9.0, 1.41, 36.08], [-6.07, 4.35, 36.0], [-6.07, -4.35, 36.0], [-4.39, -0.0, 35.92], [-7.75, -0.0, 35.92], [-6.07, -4.24, 34.16], [-6.07, 4.23, 34.16], [-7.59, -0.0, 34.06], [-4.55, -0.01, 34.06], [-4.63, -3.03, 33.91], [-7.51, 3.02, 33.91], [-4.64, 3.02, 33.92], [-7.5, -3.02, 33.92], [-3.12, -1.68, 34.09], [-9.03, 1.67, 34.09], [-3.1, 1.67, 34.09], [-9.04, -1.68, 34.09], [-1.31, -0.0, 33.84], [-10.83, -0.01, 33.83], [-6.08, -1.45, 33.83], [-6.07, 1.45, 33.83]], "relaxed_positions_A": [[-12.09, -0.0, 7.6], [-6.05, -2.9, 9.17], [-7.55, -4.23, 9.13], [-7.56, -1.58, 9.13], [-9.07, -2.9, 9.11], [-4.54, 1.58, 9.12], [-4.54, 4.23, 9.13], [-12.1, 0.0, 10.96], [-3.02, 0.0, 10.77], [-6.05, -2.9, 12.66], [-7.56, -4.23, 12.66], [-7.56, -1.57, 12.66], [-9.07, -2.9, 12.66], [-4.54, 1.58, 12.66], [-4.54, 4.23, 12.66], [0.0, 0.0, 14.41], [-3.02, 0.0, 14.41], [-6.05, -2.9, 16.17], [-7.56, -4.24, 16.17], [-7.56, -1.57, 16.17], [-3.02, 2.9, 16.17], [-4.54, 1.57, 16.17], [-4.54, 4.24, 16.17], [0.0, 0.0, 17.93], [-3.02, 0.0, 17.93], [-6.05, -2.9, 19.69], [-7.56, -4.24, 19.69], [-7.56, -1.57, 19.69], [-3.02, 2.9, 19.69], [-4.54, 1.57, 19.69], [-4.54, 4.24, 19.69], [0.0, 0.0, 21.45], [-3.02, 0.0, 21.45], [-6.05, -2.9, 23.21], [-7.56, -4.24, 23.21], [-7.56, -1.57, 23.21], [-3.02, 2.9, 23.21], [-4.54, 1.57, 23.21], [-4.54, 4.24, 23.21], [0.0, 0.0, 24.97], [-3.02, 0.0, 24.97], [-6.05, -2.9, 26.73], [-7.56, -4.23, 26.73], [-7.56, -1.57, 26.73], [-3.03, 2.9, 26.72], [-4.54, 1.57, 26.72], [-4.54, 4.23, 26.72], [-0.01, -0.0, 28.61], [-3.03, -0.0, 28.39], [-6.06, -2.9, 30.26], [-7.57, -4.22, 30.24], [-7.57, -1.58, 30.25], [-3.03, 2.9, 30.22], [-4.54, 1.58, 30.25], [-4.55, 4.22, 30.23], [-3.01, -0.0, 31.64], [-6.04, -0.0, 7.6], [-6.05, 2.9, 9.17], [-7.55, 1.58, 9.13], [-7.56, 4.22, 9.13], [-9.07, 2.9, 9.11], [-4.54, -4.23, 9.12], [-4.54, -1.58, 9.13], [-6.05, 0.0, 10.96], [-9.07, 0.0, 10.77], [-6.05, 2.9, 12.66], [-7.56, 1.58, 12.66], [-7.56, 4.23, 12.66], [-9.07, 2.9, 12.66], [-4.54, -4.23, 12.66], [-4.54, -1.57, 12.66], [-6.05, 0.0, 14.41], [-9.07, 0.0, 14.41], [-6.05, 2.9, 16.17], [-7.56, 1.57, 16.17], [-7.56, 4.24, 16.17], [-9.07, 2.9, 16.17], [-4.54, -4.24, 16.17], [-4.54, -1.57, 16.17], [-6.05, 0.0, 17.93], [-9.07, 0.0, 17.93], [-6.05, 2.9, 19.69], [-7.56, 1.57, 19.69], [-7.56, 4.24, 19.69], [-9.07, 2.9, 19.69], [-4.54, -4.24, 19.69], [-4.54, -1.57, 19.69], [-6.05, 0.0, 21.45], [-9.07, 0.0, 21.45], [-6.05, 2.9, 23.21], [-7.56, 1.57, 23.21], [-7.56, 4.24, 23.21], [-9.07, 2.9, 23.21], [-4.54, -4.24, 23.21], [-4.54, -1.57, 23.21], [-6.05, 0.0, 24.97], [-9.07, 0.0, 24.97], [-6.05, 2.9, 26.73], [-7.56, 1.57, 26.73], [-7.56, 4.23, 26.73], [-3.03, -2.9, 26.72], [-4.54, -4.23, 26.72], [-4.54, -1.57, 26.72], [-6.06, -0.0, 28.62], [-9.08, -0.0, 28.39], [-6.06, 2.9, 30.26], [-7.57, 1.58, 30.25], [-7.57, 4.22, 30.24], [-3.03, -2.9, 30.22], [-4.55, -4.22, 30.23], [-4.54, -1.59, 30.24], [-9.11, -0.0, 31.64], [-1.59, -0.0, 52.75], [-10.56, -0.01, 52.74], [-6.07, -1.28, 52.87], [-6.07, 1.27, 52.87], [-4.43, 2.95, 52.79], [-7.74, -2.97, 52.79], [-7.73, 2.97, 52.79], [-4.42, -2.97, 52.79], [-8.92, -1.39, 52.82], [-3.22, 1.38, 52.82], [-3.21, -1.39, 52.82], [-8.92, 1.38, 52.82], [-6.07, 4.35, 52.65], [-6.07, -4.37, 52.65], [-4.48, -0.01, 52.55], [-7.66, -0.0, 52.55], [-6.07, -4.14, 50.81], [-6.07, 4.14, 50.81], [-7.58, -0.0, 50.7], [-4.56, -0.0, 50.7], [-4.62, -2.96, 50.65], [-7.52, 2.95, 50.65], [-4.62, 2.95, 50.65], [-7.52, -2.96, 50.65], [-3.12, -1.6, 50.63], [-9.02, 1.59, 50.63], [-3.12, 1.59, 50.64], [-9.03, -1.6, 50.64], [-1.38, -0.0, 50.58], [-10.75, -0.0, 50.58], [-6.08, -1.4, 50.44], [-6.07, 1.39, 50.44], [-7.58, -0.0, 48.68], [-4.57, -0.01, 48.68], [-6.07, 4.48, 48.66], [-6.07, -4.48, 48.66], [-4.42, -2.82, 48.62], [-7.73, 2.81, 48.62], [-7.73, -2.81, 48.62], [-4.42, 2.81, 48.62], [-2.95, -1.41, 48.59], [-9.19, 1.4, 48.59], [-9.19, -1.41, 48.59], [-2.95, 1.4, 48.59], [-6.07, -1.43, 48.49], [-6.06, 1.43, 48.49], [-10.43, -0.0, 48.45], [-1.71, 0.0, 48.45], [-6.07, 1.65, 46.62], [-6.07, -1.66, 46.63], [-1.51, 0.0, 46.58], [-10.63, -0.01, 46.58], [-4.62, 2.84, 46.48], [-7.52, -2.84, 46.48], [-4.63, -2.85, 46.48], [-7.51, 2.84, 46.48], [-9.18, -1.59, 46.46], [-2.97, 1.58, 46.46], [-9.17, 1.59, 46.46], [-2.97, -1.59, 46.46], [-7.43, 0.01, 46.4], [-4.71, -0.01, 46.4], [-6.08, 4.42, 46.33], [-6.07, -4.43, 46.33], [-1.51, 0.0, 44.55], [-10.64, -0.01, 44.55], [-6.08, -1.33, 44.49], [-6.06, 1.33, 44.49], [-4.42, 3.0, 44.44], [-7.73, -3.0, 44.44], [-7.73, 3.01, 44.44], [-4.42, -3.01, 44.44], [-9.0, -1.4, 44.42], [-3.14, 1.4, 44.42], [-3.15, -1.41, 44.42], [-9.0, 1.41, 44.42], [-6.07, 4.37, 44.31], [-6.06, -4.38, 44.31], [-4.38, -0.0, 44.27], [-7.76, 0.0, 44.27], [-6.07, -4.15, 42.45], [-6.07, 4.15, 42.45], [-7.56, 0.0, 42.41], [-4.58, -0.01, 42.41], [-4.62, -2.97, 42.31], [-7.52, 2.96, 42.3], [-4.63, 2.96, 42.31], [-7.51, -2.96, 42.31], [-3.13, -1.59, 42.29], [-9.02, 1.58, 42.29], [-3.12, 1.59, 42.29], [-9.02, -1.59, 42.29], [-1.38, 0.01, 42.23], [-10.76, -0.01, 42.23], [-6.08, -1.38, 42.15], [-6.07, 1.38, 42.15], [-7.56, 0.0, 40.38], [-4.59, -0.01, 40.38], [-6.08, 4.47, 40.32], [-6.06, -4.48, 40.32], [-4.42, -2.81, 40.27], [-7.73, 2.81, 40.27], [-7.73, -2.8, 40.27], [-4.42, 2.8, 40.27], [-2.95, -1.4, 40.24], [-9.19, 1.4, 40.25], [-9.2, -1.41, 40.25], [-2.95, 1.41, 40.25], [-6.07, -1.43, 40.14], [-6.06, 1.43, 40.14], [-10.43, -0.0, 40.1], [-1.71, 0.0, 40.1], [-6.07, 1.64, 38.28], [-6.07, -1.65, 38.28], [-1.51, 0.0, 38.23], [-10.63, -0.0, 38.23], [-4.63, 2.84, 38.13], [-7.51, -2.84, 38.13], [-4.63, -2.84, 38.13], [-7.51, 2.84, 38.13], [-9.16, -1.58, 38.11], [-2.98, 1.58, 38.11], [-9.16, 1.58, 38.11], [-2.98, -1.58, 38.11], [-7.43, -0.0, 38.05], [-4.71, -0.0, 38.05], [-6.07, 4.42, 38.0], [-6.07, -4.42, 38.0], [-1.53, -0.0, 36.21], [-10.61, -0.0, 36.21], [-6.07, -1.33, 36.14], [-6.07, 1.33, 36.14], [-4.44, 3.0, 36.09], [-7.7, -3.0, 36.1], [-7.7, 3.0, 36.1], [-4.44, -3.0, 36.1], [-8.99, -1.41, 36.06], [-3.15, 1.4, 36.06], [-3.15, -1.41, 36.06], [-8.99, 1.4, 36.06], [-6.07, 4.36, 35.98], [-6.07, -4.36, 35.98], [-4.4, -0.0, 35.9], [-7.74, -0.0, 35.9], [-6.07, -4.24, 34.13], [-6.07, 4.23, 34.13], [-7.58, -0.0, 34.04], [-4.56, -0.0, 34.04], [-4.63, -3.02, 33.92], [-7.51, 3.02, 33.92], [-4.63, 3.02, 33.92], [-7.51, -3.02, 33.92], [-3.12, -1.67, 34.04], [-9.02, 1.67, 34.04], [-3.12, 1.67, 34.04], [-9.02, -1.67, 34.04], [-1.31, -0.0, 33.81], [-10.84, -0.0, 33.81], [-6.07, -1.44, 33.73], [-6.07, 1.44, 33.73]], "largest_force_eV_per_A": 0.068}, "notes_on_the_results": {"warnings": ["KAuO₂'s bare levels, and so the dipole, are those of its partly filled plane, and may be far from a real surface's. So may the line-up, where the crystals hardly bond."]}, "run_times": ["structure search with the learned potential PET-MAD and D3 (272 atoms): 644 s on 16 vCPUs (AMD EPYC).", "r²SCAN+rVV10 potentials and edges of a bulk crystal in our DFT code, 2 runs (4 to 32 atoms): 5 to 9 s each on 16 vCPUs (AMD EPYC).", "HSE06 band edges of a bulk crystal in our DFT code (4 atoms): 8 s on 16 vCPUs (Intel Xeon).", "HSE06 band edges of a bulk crystal in our DFT code (32 atoms): 17 s on 60 vCPUs (AMD EPYC).", "r²SCAN+rVV10 relaxation of a slab in our DFT code, 3 runs (112 to 272 atoms): 77 to 979 s each on 16 vCPUs (AMD EPYC, Intel Xeon).", "r²SCAN+rVV10 single point of a slab in our DFT code (272 atoms): 292 s on 60 vCPUs (Intel Xeon).", "r²SCAN+rVV10 single point of a slab in our DFT code, 2 runs (112 to 160 atoms): 112 to 140 s each on 16 vCPUs (AMD EPYC)."]}